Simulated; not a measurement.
{"formula": "Nb3AsP6O24", "space_group": "R3", "property": "surface energy and band edges", "of": {"face": "(0 1 -1 2)", "terminations": ["half a plane of O, with O at 0.34 Å beneath it as cut", "half a plane of O, with O at 0.09 Å and O at 1.06 Å beneath it as cut"]}, "method": {"name": "r²SCAN on a slab", "program": "dft"}, "notes": ["The cut leaves half of one plane on each side, and a face that ends in a whole plane can have very different values.", "The cut breaks 3.9 Nb–O (1.93 to 1.97 Å) and 1.3 As–O (2.21 Å) bonds per nm², for the two new faces together.", "The slab's two sides differ, so its energy and stress are their means, and any pair of numbers is in the order of the terminations.", "The slab is bare and stoichiometric. A learned potential (PET-OMat) chose its cut.", "The remaining notes are on the crystal's structure and ground state.", "The gap in r²SCAN is typically 20 to 30% too narrow, by our tests."], "caution": "Some of these results are doubtful; see the notes after them.", "values": {"mean_surface_energy_J_per_m2": null, "ionisation_energy_eV": null, "electron_affinity_eV": null}, "structure": {"cell": {"a": 8.66, "c": 22.363}, "sites": [["Nb", "3a", 0, 0, 0], ["Nb", "3a", 0, 0, 0.2161], ["Nb", "3a", 0, 0, 0.4956], ["As", "3a", 0, 0, 0.7098], ["P", "9b", 0.0089, 0.7293, 0.1059], ["P", "9b", 0.0543, 0.3866, 0.2735], ["O", "9b", 0.0207, 0.1952, 0.5493], ["O", "9b", 0.02, 0.8307, 0.1639], ["O", "9b", 0.069, 0.8625, 0.053], ["O", "9b", 0.0799, 0.8396, 0.7645], ["O", "9b", 0.1456, 0.4718, 0.9299], ["O", "9b", 0.1565, 0.6788, 0.113], ["O", "9b", 0.1797, 0.4495, 0.6199], ["O", "9b", 0.1858, 0.4516, 0.3247]], "relaxed_in": "r²SCAN", "starting_structure": "a guess, made by putting other elements into another crystal's structure, and relaxing or resizing it with learned potentials", "slab": {"atoms": 102, "thickness_A": 18.7, "surface_cell": {"a": 8.66, "b": 8.98, "gamma": 90.0}}}, "ground_state": {"method": "r²SCAN", "program": "dft", "energy_above_hull_meV_per_atom": 0, "magnetic_order": "none"}, "notes_on_the_results": {"notes": ["As cut, the slab has an electric field inside, from a polar cut or from charge that passes between its sides, and it wasn't relaxed. Another termination of this face needn't have one. Such a field tilts a slab's levels, and makes its energy depend on its thickness. So its figures are unreliable, and none is given as a value."], "on_the_method": {"known_error": "None applies, since it gives no value."}}, "run_times": {"this_property": ["The learned potential PET-OMat, first guess at the structure, which DFT may not use (34 atoms): 11 s on 4 vCPUs (Intel Xeon).", "The learned potential PET-OMat, screening and relaxations of candidate slabs, 6 runs: from 2.9 min (at most 128 atoms, 1 face) to 13 min (at most 128 atoms, 9 faces) on 16 vCPUs, summing to 40 min.", "r²SCAN single point, 20 runs: from 18 s (68 atoms, 9 k-points, cell with vacuum) to 12 min (170 atoms, 35 k-points, cell with vacuum) on 16 vCPUs, summing to 73 min.", "r²SCAN single point, 5 runs (34 atoms): from 39 s to 58 s (both of those: 36 k-points) on 4 vCPUs (AMD EPYC), summing to 4.2 min.", "r²SCAN relaxation in a fixed cell, 3 runs (cell with vacuum): from 30 s (68 atoms, 4 k-points, 8 steps) to 1.9 min (102 atoms, 25 k-points, 8 steps) on 16 vCPUs (AMD EPYC), summing to 2.9 min.", "r²SCAN single point with band energies (102 atoms, 49 k-points, bands at 8 k-points, cell with vacuum): 2.5 min on 16 vCPUs (AMD EPYC).", "r²SCAN single point with band energies, 2 runs (34 atoms, bands at 1 k-point): 18 s (16 k-points) and 23 s (25 k-points) on 4 vCPUs (AMD EPYC).", "HSE06 single point with band energies (34 atoms, 25 k-points, bands at 2 k-points): 77 s on 16 vCPUs (AMD EPYC).", "HSE06 single point (68 atoms, 9 k-points, cell with vacuum): 2.4 min on 16 vCPUs (AMD EPYC).", "Together these used 33 vCPU-hours.", "These runs were for 6 cuts of its faces together."]}}